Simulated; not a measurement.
{"material": "amorphous Ge₃₂Si₁₀Te₃₆.₅Se₂₁.₅", "family": "chalcogenide glasses", "design": {"Ge": 32, "As": 0, "Sb": 0, "Si": 10, "Ga": 0, "chalcogens": {"Te": 63, "Se": 37}}, "nominal_atomic_percent": {"Ge": 32, "Si": 10, "Te": 36.54, "Se": 21.46}, "method": "One small cell of this glass, which a learned potential quenched from the melt. r²SCAN-D3 in the DFT code relaxed the atoms without spin, in a cell whose volume the potential had set, and HSE06 was run on the result. A gap lies between a cell's highest filled and lowest empty levels at Γ. The gap without tail states leaves about four orbitals per hundred atoms out of each band. The formation energy is from the elements' crystals, with no correction. The quench is many orders of magnitude faster than any real melt's, and the glass has no hydrogen or pores, so a deposited film may be denser or lighter. This composition may crystallise or unmix when it is really melted. In tests r²SCAN-D3 lowered the potential's resting cells by 20 to 75 meV/atom, so the potential's structures are approximate.", "check_against_measurements": "None of these values has been checked against measurements.", "atoms_in_the_cell": {"Ge": 25, "Se": 17, "Si": 8, "Te": 29}, "shows_crystalline_order": false, "formation_energy_ev_per_atom": -0.061, "r2scan_gap_ev": 0.882, "r2scan_gap_without_tail_states_ev": 1.346, "hse06_gap_ev": 1.227, "hse06_gap_without_tail_states_ev": 1.72, "relaxation": {"converged": true, "steps": 21, "energy_change_ev": -2.215, "largest_force_left_ev_per_angstrom": 0.036}, "structure_from_the_learned_potential": {"cubic_cell_side_angstrom": 13.591, "positions_angstrom": {"Ge": [[0.189, 4.293, 11.257], [8.817, 3.262, 6.647], [1.999, 2.118, 8.295], [8.983, 13.202, 0.239], [6.776, 10.311, 9.589], [3.365, 8.303, 11.166], [0.028, 12.748, 9.599], [4.595, 6.296, 11.991], [0.528, 8.836, 3.925], [11.947, 6.994, 1.546], [10.241, 2.586, 1.149], [6.248, 9.866, 13.568], [8.38, 13.481, 8.729], [5.644, 5.943, 3.253], [9.407, 6.548, 4.77], [4.386, 12.399, 1.94], [7.722, 10.015, 5.962], [11.372, 1.323, 7.767], [4.259, 11.756, 6.78], [12.139, 0.613, 11.37], [8.158, 7.863, 11.13], [2.524, 1.565, 10.715], [4.297, 2.889, 11.907], [5.901, 1.859, 13.563], [4.608, 9.541, 3.984]], "Se": [[8.999, 0.933, 2.654], [2.345, 0.089, 2.142], [5.668, 13.053, 13.571], [9.041, 5.582, 10.713], [3.823, 1.978, 6.712], [7.095, 2.026, 5.559], [11.727, 9.231, 4.071], [4.909, 10.184, 11.373], [13.505, 10.864, 1.221], [12.084, 5.237, 13.038], [2.102, 3.837, 3.822], [10.329, 8.515, 12.223], [11.015, 2.859, 5.908], [8.424, 5.589, 6.819], [1.776, 10.822, 4.598], [0.981, 7.146, 5.577], [11.357, 0.439, 0.209]], "Si": [[0.752, 5.677, 3.849], [10.974, 6.495, 11.47], [0.901, 12.109, 2.902], [3.08, 3.986, 5.905], [11.671, 11.002, 2.61], [7.514, 2.495, 3.386], [0.307, 8.484, 9.758], [10.45, 10.928, 8.418]], "Te": [[7.201, 8.265, 3.799], [8.247, 4.848, 2.862], [3.052, 4.726, 13.365], [8.309, 2.512, 12.757], [5.439, 9.307, 7.336], [6.678, 7.09, 13.436], [9.393, 10.837, 1.639], [12.376, 6.528, 9.328], [5.316, 4.571, 10.183], [1.157, 7.193, 1.823], [0.307, 0.395, 7.192], [5.206, 2.514, 2.409], [2.57, 8.084, 8.708], [9.776, 12.621, 6.606], [5.853, 12.866, 8.818], [2.518, 12.574, 10.383], [1.256, 4.499, 7.593], [8.388, 2.471, 9.113], [0.973, 8.87, 12.135], [9.39, 8.735, 7.785], [0.67, 1.863, 12.577], [3.823, 9.868, 1.307], [11.587, 2.971, 10.158], [12.362, 13.129, 3.788], [12.996, 10.42, 8.294], [11.968, 5.0, 3.403], [5.67, 12.107, 4.317], [9.683, 12.061, 10.582], [4.944, 5.644, 5.878]]}}, "structure_relaxed_by_dft": {"cubic_cell_side_angstrom": 13.591, "positions_angstrom": {"Ge": [[0.243, 4.672, 11.246], [9.097, 3.168, 6.438], [1.921, 2.181, 8.515], [8.949, 13.198, 0.005], [7.421, 9.895, 9.63], [3.174, 8.407, 11.052], [13.57, 12.479, 10.289], [4.429, 6.439, 11.929], [0.337, 8.846, 4.079], [11.966, 7.055, 1.373], [10.26, 2.566, 0.826], [6.089, 9.98, 13.445], [8.261, 13.345, 8.555], [5.502, 5.93, 3.327], [9.55, 6.376, 4.372], [4.697, 12.732, 2.063], [7.526, 9.844, 5.907], [11.343, 1.265, 7.997], [4.324, 11.265, 7.517], [12.636, 0.948, 11.564], [8.06, 7.868, 11.17], [2.542, 1.756, 10.943], [4.367, 3.109, 11.94], [5.938, 1.824, 13.412], [4.532, 9.379, 4.113]], "Se": [[9.076, 0.926, 2.376], [2.329, 0.107, 2.31], [5.495, 13.123, 13.223], [8.888, 5.648, 10.633], [3.763, 1.992, 6.952], [7.314, 1.989, 5.331], [11.596, 9.248, 3.97], [4.775, 10.112, 11.303], [13.469, 10.885, 1.178], [11.976, 5.358, 12.946], [1.987, 3.802, 3.986], [10.206, 8.573, 12.198], [11.341, 2.649, 5.958], [8.891, 5.499, 6.539], [1.735, 10.719, 4.486], [0.627, 7.09, 5.69], [11.414, 0.41, 0.042]], "Si": [[0.63, 5.635, 3.902], [10.823, 6.586, 11.342], [0.847, 12.143, 2.854], [3.076, 4.01, 6.067], [11.61, 11.094, 2.538], [7.528, 2.456, 3.139], [0.181, 8.44, 9.442], [10.639, 10.868, 8.175]], "Te": [[7.06, 8.203, 3.667], [8.123, 4.837, 2.556], [3.184, 4.855, 13.545], [8.21, 2.647, 12.551], [5.733, 8.862, 7.785], [6.5, 7.244, 13.335], [9.385, 10.868, 1.505], [12.205, 6.476, 9.211], [5.219, 4.768, 10.097], [1.116, 7.337, 2.001], [0.327, 0.195, 7.875], [5.176, 2.415, 2.27], [2.519, 8.077, 8.542], [9.634, 12.488, 6.432], [5.777, 12.879, 9.186], [2.578, 12.788, 10.987], [1.214, 4.525, 7.714], [8.337, 2.374, 8.802], [0.704, 8.896, 11.869], [9.439, 8.7, 8.135], [0.858, 2.35, 12.878], [3.944, 10.1, 1.478], [11.815, 3.058, 10.211], [12.343, 13.148, 3.831], [13.093, 10.281, 7.765], [11.93, 4.901, 3.138], [5.534, 11.773, 5.092], [10.074, 12.28, 10.234], [5.057, 5.52, 5.945]]}}, "run_times": ["a learned potential's quench at 0.5 K/ps in LAMMPS, 4 melts to a run, 4 runs (400 to 401 atoms): 6,822 to 7,426 s each on 4 vCPUs (AMD EPYC).", "a learned potential's quench of 6 small cells in LAMMPS (79 atoms): 278 s on 4 vCPUs (AMD EPYC).", "r²SCAN-D3 relaxation, 6 runs (79 to 80 atoms): 119 to 247 s each on 16 vCPUs (AMD EPYC).", "r²SCAN-D3 single point, 6 runs (79 to 80 atoms): 12 to 20 s each on 16 vCPUs (AMD EPYC, Intel Xeon).", "HSE06 single point, 6 runs (79 to 80 atoms): 29 to 60 s each on 16 vCPUs (AMD EPYC)."]}